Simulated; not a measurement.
{"formula": "TlPtF6", "space_group": "R-3", "property": "electric field gradients and quadrupole couplings", "method": {"name": "r²SCAN", "program": "dft", "known_error": "In our tests on 74 crystals, 83 quadrupole couplings of various elements lay typically 10% from the measured ones, and within 25% four times in five, though small ones can be far off."}, "notes": ["The gradients are for atoms at rest. Vzz is the tensor's principal value of largest size. A site's number counts its element's sites in the structure's order.", "Spin–orbit coupling is left out, which can move the gradients at and beside Tl and Pt. In our tests it moved some heavy elements' by next to nothing, and Bi's in Bi₂Se₃ by over half.", "We haven't compared a gradient at Tl1 and Tl2 with measurement, so the known error doesn't cover it.", "The remaining notes are on the crystal's structure and ground state.", "In our tests on compounds of Rh, Ir, Pd, Pt or Au with oxygen or a halogen, the gap in r²SCAN was typically 30 to 50% narrower than HSE06's, which may itself be too wide."], "values": {"sites": {"Tl1": {"Vzz_1e21_V_per_m2": -9.64, "asymmetry": 0.0}, "Tl2": {"Vzz_1e21_V_per_m2": 3.22, "asymmetry": 0.0}, "Pt": {"Vzz_1e21_V_per_m2": null}, "F1": {"Vzz_1e21_V_per_m2": 18.0, "asymmetry": 0.5, "Vzz_axis": "at 17° to its shortest bond (to Pt)"}, "F2": {"Vzz_1e21_V_per_m2": 27.1, "asymmetry": 0.04, "Vzz_axis": "towards a neighbouring Pt"}}}, "structure": {"cell": {"a": 5.223, "c": 32.563}, "sites": [["Tl", "3a", 0, 0, 0], ["Tl", "3b", 0, 0, 0.5], ["Pt", "6c", 0, 0, 0.2388], ["F", "18f", 0.0157, 0.3606, 0.4635], ["F", "18f", 0.0076, 0.3002, 0.2726]], "relaxed_in": "r²SCAN", "starting_structure": "a guess, made by putting other elements into another crystal's structure, and relaxing or resizing it with learned potentials"}, "ground_state": {"method": "r²SCAN", "program": "dft", "energy_above_hull_meV_per_atom": 9, "magnetic_order": "none"}, "notes_on_the_results": {"notes": ["In 10²¹ V/m², Vzz comes out as −3.68 (asymmetry 0.00) at Pt. That isn't given as a value, since it's what is left of large parts that cancel, on which our codes have disagreed.", "By Löwdin's projections, F1's p orbital along the axis of Vzz holds 1.69 electrons, and the two across it 1.93 each on average; F2's p orbital along the axis of Vzz holds 1.57 electrons, and the two across it 1.97 each on average. These counts move charge from anions to cations, so they compare only between sites with like neighbours, and to about 0.03 electron. In our tests such counts followed large changes of a gradient, but not always those of about 10%."]}, "run_times": {"this_property": ["r²SCAN single point with electric field gradients (16 atoms, 196 k-points): 21 s on 4 vCPUs (Intel Xeon).", "r²SCAN single point (16 atoms, 196 k-points): 29 s on 4 vCPUs (Intel Xeon).", "Together these used 3.3 vCPU-minutes."]}}